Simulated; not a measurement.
{"formula": "SrRhAtO6", "space_group": "P312", "property": "orbital make-up of the electronic states", "method": {"name": "r²SCAN, with Löwdin's projections of the states", "program": "our DFT code", "known_error": "In our tests on 61 crystals, our DFT code and VASP agreed within 0.05 eV on a centre and 1 point on a share nine times in ten, but another choice of orbitals often changes a share by 10 to 60% of itself, and typically moves a centre by 0.1 eV, or by 0.3 for an early metal's d and 0.7 for a metal's p."}, "notes": ["Our DFT code projects the states on free atoms' orbitals, made orthogonal by Löwdin's method, and our own script averages over energy, so counts and shares are approximate.", "A shell's centre is the mean energy of the middle 80% of its filled states, over all its element's atoms, and its marks are the means around their 10% and 90% points. Its count includes its share of the bonds, so a formally empty shell has one too.", "What a shell has below the lowest energy that is counted, as in the 2s bands of N, O and F, is left out, so its count can be short.", "Energies are from the valence-band top, and states are counted down to −12 eV. A shell may have gaps between its marks, so its centre is a mean and needn't be a level. Weight in a distant band can pull a mark far out, and the centre too.", "The shares of the highest filled and the lowest empty state are means over any states that are degenerate with them. Those within 0.3 eV can differ, since a flatter band nearby can outweigh that state.", "The rest of the states lies in shells that aren't named, such as most elements' outer s, or in no orbital, as between the atoms. Most metals' empty p shells aren't projected on, so their neighbours' counts and shares take in part of that weight.", "The empty d shell of Sr is projected on for the shares, and not for the counts.", "The d shell of Sr is wide enough to take in part of the neighbours' states, so its weight in the filled states can be too high.", "These states are calculated without spin–orbit coupling, which would split At 6p.", "The remaining notes are on the crystal's structure and ground state.", "Nearly all the compounds of At from which the hull is built are copies of like elements' compounds, so a missing competing phase is likelier than usual.", "Spin–orbit coupling, left out unless a result names it, is strong in At. In our r²SCAN tests it raised four astatides' formation energies by 0.2 eV per At atom, lowered KAtF₄'s by as much, and narrowed the astatides' gaps by up to 0.9 eV."], "caution": "The crystal's structure or ground state is in some doubt; see the notes after the results.", "values": {"filled_shells": {"Rh 4d": {"electrons_per_atom": 7.0, "centre_eV": -2.87, "lower_mark_eV": -6.1, "upper_mark_eV": -0.2}, "At 6p": {"electrons_per_atom": 1.7, "centre_eV": -6.36, "lower_mark_eV": -6.9, "upper_mark_eV": -3.2}, "O 2p": {"electrons_per_atom": 4.9, "centre_eV": -3.27, "lower_mark_eV": -6.1, "upper_mark_eV": -1.2}}, "shares_within_0.3_eV_of_the_valence_band_top_percent": {"Rh 4d": 54, "O 2p": 42, "At 6p": 1, "Sr 4d": 1, "the rest": 2}, "shares_within_0.3_eV_of_the_conduction_band_bottom_percent": {"O 2p": 59, "Rh 4d": 25, "Sr 4d": 2, "the rest": 14}, "shares_of_the_highest_filled_state_percent": {"Rh 4d": 51, "O 2p": 46, "At 6p": 1, "the rest": 1}, "shares_of_the_lowest_empty_state_percent": {"O 2p": 51, "Rh 4d": 28, "Sr 4d": 2, "the rest": 19}}, "structure": {"cell": {"a": 5.357, "c": 5.374}, "sites": [["Sr", "1a", 0, 0, 0], ["Rh", "1d", "1/3", "2/3", 0.5], ["At", "1f", "2/3", "1/3", 0.5], ["O", "6l", 0.0114, 0.3722, 0.7054]], "relaxed_in": "r²SCAN", "starting_structure": "a guess, made by putting other elements into another crystal's structure, with its cell estimated from like compounds, by learned potentials and a fit to DFT's volumes"}, "ground_state": {"method": "r²SCAN", "program": "our DFT code", "energy_above_hull_meV_per_atom": 16, "magnetic_order": "none"}, "notes_on_the_results": {"notes": ["The remaining notes are on the crystal's structure and ground state.", "In our tests on compounds of Rh, Ir, Pd, Pt or Au with oxygen or a halogen, so narrow a gap in r²SCAN was typically 45 to 65% narrower than HSE06's, which may itself be too wide."]}, "run_times": {"this_property": ["Our DFT code, r²SCAN single point with density of states, 2 runs (9 atoms, 294 k-points, 1,584-point k-mesh for the density of states): 19 to 24 s each on 16 vCPUs (Intel Xeon).", "Of these, the runs added for the analysis of the shells (methods run: r²SCAN) used 5.1 vCPU-minutes.", "Of these, the runs added for the analysis of the band edges (methods run: r²SCAN) used 6.4 vCPU-minutes.", "A calculation may also rest on runs that weren't added for it."]}}